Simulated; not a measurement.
{"series": "The 180° wall on (100), with the tetragonal pattern reversed and the polar layers in register, moving so that the threefold oxygens pass through the cations' plane, into the next tetrahedron along c, with La in place of a cation paired with a vacancy of O, with a charge of +1, at (0, 0, 0) and (0.25, −0.25, 0.25) of the non-polar parent's cell, in a supercell of 192 sites", "what_changes": "the crystal", "about": "These values are gathered from the members' own records, and the series may have further members that aren't given here. A pair of members is compared in the methods that have both. The methods disagree on it if two put it in opposite orders, each by more than any stated margin, and it's otherwise too close to tell if one is within that margin. Signs are counted likewise. A percentage is null where the mean size is within the margin. Agreement between methods doesn't show that they're right.", "quantities": [{"quantity": "the defect's binding energy to the wall, in eV", "methods_and_checks": ["Plane-wave PAW DFT at 0 K in the DFT code. The structures are r²SCAN+rVV10's, and the other methods are single points on those, scaled to their own lattices. No measured binding energy was found. In cells of 1.5 to 2.25 times the area, those of 54 cases in wurtzites changed on average by 7% of their mean size (one more took another form), three in PbTiO₃ by 27% and nine in HfO₂ by 23%."], "members": [{"member": "HfO₂", "note": "In 1 of the 9 states, which are marked below, an atom has entered the vacancy's cage of counter-ions or gone over halfway to its site, or lies over 1.8 Å off the clean wall's path. Their energies include that hop, so no binding, barrier or difference between the domains is given that would rest on them. Deep in B the search also found a form that is 0.32 eV lower in r²SCAN+rVV10. It isn't counted, since an atom had hopped or too much of the host had moved, so the form that is counted is only metastable. At 3 of its places the flat wall was no minimum, and all or part of it moved with no barrier.", "r²SCAN+rVV10": 1.427, "r²SCAN": 1.501, "PBEsol": 1.363, "LDA": 1.337, "HSE06": 1.602}, {"member": "Hf₀.₅Zr₀.₅O₂ (ordered, in planes that alternate along c)", "note": "In 1 of the 6 relaxed structures, which are marked below, a host atom lies over 1 Å from its place in the clean cell, so the defect has changed its form there. Any value that rests on them includes that change, which in so narrow a cell can take in a whole layer of oxygen. Such a layer can be half reversed, so the wall's stated distances are then only nominal, a lower form at one place may have been refused as another's, and one step's barrier isn't like for like with other defects'. Deep in A the search also found a form that is 0.22 eV lower in r²SCAN+rVV10. It isn't counted, since an atom had hopped or too much of the host had moved, so the form that is counted is only metastable. From 2 of its places all or part of the flat wall leant or moved, as it relaxed or in the search for lower forms.", "r²SCAN+rVV10": 1.406, "r²SCAN": 1.517, "PBEsol": 1.344, "LDA": 1.27, "HSE06": 1.652}, {"member": "ZrO₂", "note": "In 1 of the 9 states, which are marked below, an atom has entered the vacancy's cage of counter-ions or gone over halfway to its site, or lies over 1.8 Å off the clean wall's path. Their energies include that hop, so no binding, barrier or difference between the domains is given that would rest on them. At 3 of its places the flat wall was no minimum, and all or part of it moved with no barrier.", "r²SCAN+rVV10": 1.356, "r²SCAN": 1.432, "PBEsol": 1.297, "LDA": 1.277, "HSE06": 1.56}], "agreement": {"margin": 0.02, "all methods": {"on_each_member's_sign": {"agree": 3, "disagree": 0}, "on_each_pair's_order": {"agree": 1, "disagree": 1, "too_close_to_tell": 1}}, "r²SCAN against r²SCAN+rVV10": {"on_each_member's_sign": {"agree": 3, "disagree": 0}, "on_each_pair's_order": {"agree": 2, "disagree": 0, "too_close_to_tell": 1}, "mean_difference": 0.087, "mean_absolute_difference_as_percent_of_the_mean_size": 6.2, "mean_absolute_difference_in_changes_between_members_as_percent_of_their_mean_size": 52.1}, "PBEsol against r²SCAN+rVV10": {"on_each_member's_sign": {"agree": 3, "disagree": 0}, "on_each_pair's_order": {"agree": 2, "disagree": 0, "too_close_to_tell": 1}, "mean_difference": -0.0617, "mean_absolute_difference_as_percent_of_the_mean_size": 4.4, "mean_absolute_difference_in_changes_between_members_as_percent_of_their_mean_size": 7.0}, "LDA against r²SCAN+rVV10": {"on_each_member's_sign": {"agree": 3, "disagree": 0}, "on_each_pair's_order": {"agree": 2, "disagree": 0, "too_close_to_tell": 1}, "mean_difference": -0.102, "mean_absolute_difference_as_percent_of_the_mean_size": 7.3, "mean_absolute_difference_in_changes_between_members_as_percent_of_their_mean_size": 80.3}, "HSE06 against r²SCAN+rVV10": {"on_each_member's_sign": {"agree": 3, "disagree": 0}, "on_each_pair's_order": {"agree": 2, "disagree": 1}, "mean_difference": 0.208, "mean_absolute_difference_as_percent_of_the_mean_size": 14.9, "mean_absolute_difference_in_changes_between_members_as_percent_of_their_mean_size": 100.0}}}]}